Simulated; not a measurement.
{"material": "F-43m InP(110) on P4/nmm LaCuOS(102)", "family": "junctions of semiconductors and insulators", "design": {"substrate": "LaCuOS", "film": "InP", "fit": 1}, "method": "One abrupt interface between two stoichiometric slabs in vacuum, at 0 K, with the film strained to the substrate. Indices are on the axes of each space group's standard setting. Each crystal was relaxed beforehand in r²SCAN+rVV10 in VASP. The learned potential PET-MAD ranked its faces and endings, and with D3 chose the arrangement, and but for magnetic metals and some other magnets set the film's thinning and inner displacements and each slab's far face, which DFT holds as they are. r²SCAN+rVV10 in our DFT code (PAW, 480 eV, dipole correction) relaxed up to 6 Å on each side of the interface, and the same atoms of each slab alone, for up to three pairs of endings. The values are those of the pair with the highest work of separation less the cost of its two cuts, which is the potential's less what the bare slabs gain in DFT. Band edges are those of the unstrained bulk crystals in HSE06, plus any spin–orbit shift from r²SCAN in VASP, lined up by the atoms' potentials in each slab's middle, and followed to the interface along any field there.", "check_against_measurements": {"summary": "The valence offsets were compared with published measurements on 103 pairs, whatever face was measured, and the conduction offsets on 40, many of them derived from measured gaps. They were 0.91 and 0.93 eV off (root mean square). Half of the valence offsets were within 0.38 eV, but 19 missed by over 1 eV, and the worst by 3.9 eV. Sorted afterwards, those with a face that is said to be made neutral by a partly filled plane, or with a warning of a field, did no better than predicting no change, and those with a gap of over 6 eV were about 1.2 eV off. The work and the dipole are unchecked. About a fifth of the library was added after this comparison: most of its magnets, ordered alloys and semimetals, every crystal of over 24 atoms, and those with Pr, Nd or a noble gas.", "properties": {"valence offset": {"bar": "missed, with a mean error in a change of 0.92 eV, against a bar of 0.35 and 1.76 for predicting no change", "least_change_taken_as_resolved": "0.95 eV"}, "conduction offset": {"bar": "missed, with a mean error in a change of 0.70 eV, against a bar of 0.35 and 1.42 for predicting no change", "least_change_taken_as_resolved": "0.95 eV"}}}, "known_limit": "Our DFT code often warns that a k-mesh, which is shifted off Γ, lacks the crystal's symmetry. For 107 bulk crystals with that warning, the HSE06 gaps were within 0.1 eV of VASP's. Its effect on the slabs is untested.", "warnings": ["Nothing tests how far the two crystals would react in time, or whether this interface could be grown. Other faces, endings or oxygen contents can give very different values."], "substrate": {"formula": "LaCuOS", "space_group": "P4/nmm", "lattice_lengths_A": [3.965, 3.965, 8.464], "face": "(102)", "cells_in_the_ending": 1, "outer_planes_before_relaxing": "CuO, LaS at 0.6 Å, LaS at 0.9 Å, CuO at 1.4 Å", "on_the_relaxed_bare_face": "each element's outermost atom lies at a depth of 0.0 Å for O, 0.6 Å for Cu, 0.6 Å for S and 0.7 Å for La", "hse06_gap_eV": 2.86, "r2scan_rvv10_gap_without_spin_orbit_coupling_eV": 1.91, "spin_orbit_coupling_included": true, "bare_ionisation_energy_eV": 4.62, "bare_electron_affinity_eV": 1.76}, "film": {"formula": "InP", "space_group": "F-43m", "lattice_lengths_A": [5.886, 5.886, 5.886], "face": "(110)", "cells_in_the_ending": 1, "outer_planes_before_relaxing": "InP, InP at 2.1 Å", "on_the_relaxed_bare_face": "each element's outermost atom lies at a depth of 0.0 Å for P and 0.7 Å for In", "note": "The lattice lengths are the unstrained crystal's, and the bare levels the strained film's.", "hse06_gap_eV": 1.38, "r2scan_rvv10_gap_without_spin_orbit_coupling_eV": 1.06, "spin_orbit_coupling_included": true, "bare_ionisation_energy_eV": 5.52, "bare_electron_affinity_eV": 4.14}, "fit": "2 cells of InP(110) on 1 of LaCuOS(102), with [1-10] along [010], in 46.0 Å² and 100 atoms; the film is strained by −1.5% and −4.8% in the plane and +2.2% along its normal", "values": {"valence_offset_eV": 0.11, "conduction_offset_eV": -1.37, "work_of_separation_J_per_m2": 0.91, "shortest_distance_across_A": 2.2, "interface_dipole_eV": 1.02, "alignment": "between types I and II, as the two valence edges are nearly level"}, "standard_errors": {}, "definitions": {"valence_offset_eV": "The film's valence edge less the substrate's.", "conduction_offset_eV": "The film's conduction edge less the substrate's.", "work_of_separation_J_per_m2": "The energy to part the interface into two relaxed slabs, with the film still strained.", "shortest_distance_across_A": "The shortest distance between an atom of the substrate and one of the film.", "interface_dipole_eV": "How far joining raises the film's levels against the substrate's, from where a common vacuum level puts them."}, "search": ["the learned potential PET-MAD, with D3's dispersion, relaxed 32 placings, and has a work of separation of 0.89 J/m² for this one", "LaCuOS ends, before relaxing and in one cell of its face, in CuO, LaS at 0.6 Å, LaS at 0.9 Å, CuO at 1.4 Å", "InP ends, before relaxing and in one cell of its face, in InP, InP at 2.1 Å"], "other_endings": [], "bonding": "shortest distance across 2.20 Å (In–O, the film's atom first); contacts within 1.17 times their covalent radii and 0.7 Å of both atoms' shortest: In–O 2.2 per nm² at 2.20 Å, In–Cu 2.2 per nm² at 2.98 Å, P–La 6.5 per nm² at 3.24–3.30 Å", "structure": {"cell_A": [[3.965, 0.0, 0.0], [0.0, 11.598, 0.0], [0.0, 0.0, 56.0]], "symbols": "Cu O S La La S Cu O Cu O S La La S Cu O Cu O S La La S Cu O Cu O S La La S Cu O Cu O S La La S Cu O Cu O S La La S Cu O Cu O S La La S Cu O In P In P In P In P In P In P In P In P In P In P In P In P In P In P In P In P In P In P In P In P In P In P", "substrate_atoms": 56, "positions_from_the_learned_potential_A": [[0.0, 7.12, 7.34], [3.96, 1.16, 6.76], [0.0, 9.42, 7.35], [3.96, 3.4, 7.44], [1.98, 0.24, 7.54], [1.99, 5.98, 7.61], [1.98, 8.5, 8.34], [1.98, 2.49, 8.22], [0.0, 9.7, 9.7], [3.96, 3.83, 9.68], [0.01, 0.43, 10.2], [3.96, 6.14, 10.28], [1.98, 2.91, 10.58], [1.99, 8.67, 10.68], [1.98, 11.01, 11.1], [1.98, 5.19, 11.13], [0.0, 0.76, 12.57], [0.0, 6.56, 12.57], [0.0, 3.1, 13.1], [0.0, 8.83, 13.15], [1.98, 5.63, 13.44], [1.98, 11.37, 13.49], [1.98, 2.11, 14.02], [1.98, 7.91, 14.02], [0.0, 3.47, 15.46], [0.0, 9.27, 15.46], [0.0, 5.81, 15.99], [0.0, 11.54, 16.05], [1.98, 8.34, 16.33], [1.98, 2.48, 16.39], [1.98, 4.82, 16.91], [1.98, 10.62, 16.91], [0.0, 6.18, 18.36], [0.0, 0.38, 18.36], [0.0, 8.52, 18.88], [0.0, 2.66, 18.94], [1.98, 11.05, 19.22], [1.98, 5.19, 19.28], [1.98, 7.53, 19.8], [1.98, 1.73, 19.8], [0.0, 8.8, 21.26], [3.96, 3.1, 21.26], [0.0, 11.2, 21.6], [3.96, 5.38, 21.91], [1.98, 2.14, 22.09], [1.99, 7.8, 22.21], [1.98, 10.14, 22.49], [1.98, 4.42, 22.78], [3.96, 11.4, 23.92], [3.96, 5.85, 24.28], [3.96, 2.16, 24.75], [3.96, 8.1, 25.04], [1.98, 4.8, 25.06], [1.98, 10.43, 24.8], [1.98, 1.1, 25.15], [1.98, 7.17, 25.97], [1.97, 5.85, 48.55], [3.95, 10.35, 49.24], [3.96, 9.17, 46.96], [1.98, 7.65, 46.83], [1.97, 6.25, 44.71], [3.95, 10.52, 44.77], [3.95, 9.18, 42.62], [1.97, 7.65, 42.62], [1.97, 6.28, 40.49], [3.95, 10.55, 40.49], [3.95, 9.18, 38.37], [1.97, 7.65, 38.37], [1.97, 6.28, 36.24], [3.95, 10.55, 36.24], [3.95, 9.18, 34.12], [1.97, 7.65, 34.12], [1.97, 6.19, 32.05], [3.96, 10.63, 32.05], [3.96, 9.25, 29.97], [1.97, 7.73, 30.06], [1.98, 6.35, 28.02], [3.95, 10.19, 27.64], [1.97, 0.06, 48.55], [3.95, 4.55, 49.24], [3.96, 3.37, 46.96], [1.98, 1.85, 46.83], [1.97, 0.45, 44.71], [3.95, 4.72, 44.77], [3.95, 3.38, 42.62], [1.97, 1.85, 42.62], [1.97, 0.48, 40.49], [3.95, 4.75, 40.49], [3.95, 3.38, 38.37], [1.97, 1.85, 38.37], [1.97, 0.48, 36.24], [3.95, 4.75, 36.24], [3.95, 3.38, 34.12], [1.97, 1.85, 34.12], [1.97, 0.56, 31.95], [3.96, 4.66, 31.93], [3.96, 3.37, 29.7], [1.97, 1.81, 29.72], [1.97, 0.06, 27.86], [3.96, 4.81, 27.62]], "relaxed_positions_A": [[0.0, 7.12, 7.34], [3.96, 1.16, 6.76], [0.0, 9.42, 7.35], [3.96, 3.4, 7.44], [1.98, 0.24, 7.54], [1.99, 5.98, 7.61], [1.98, 8.5, 8.34], [1.98, 2.49, 8.22], [0.0, 9.7, 9.7], [3.96, 3.83, 9.68], [0.01, 0.43, 10.2], [3.96, 6.14, 10.28], [1.98, 2.91, 10.58], [1.99, 8.67, 10.68], [1.98, 11.01, 11.1], [1.98, 5.19, 11.13], [0.0, 0.76, 12.57], [0.0, 6.56, 12.57], [0.0, 3.1, 13.1], [0.0, 8.83, 13.15], [1.98, 5.63, 13.44], [1.98, 11.37, 13.49], [1.98, 2.11, 14.02], [1.98, 7.91, 14.02], [0.0, 3.47, 15.46], [0.0, 9.27, 15.46], [0.0, 5.81, 15.99], [0.0, 11.54, 16.05], [1.98, 8.34, 16.33], [1.98, 2.48, 16.39], [1.98, 4.82, 16.91], [1.98, 10.62, 16.91], [0.0, 6.18, 18.36], [0.0, 0.38, 18.36], [0.0, 8.52, 18.88], [0.0, 2.66, 18.94], [1.98, 11.05, 19.22], [1.98, 5.19, 19.28], [1.98, 7.53, 19.8], [1.98, 1.73, 19.8], [-0.0, 8.82, 21.27], [3.96, 3.11, 21.27], [-0.0, 11.21, 21.64], [3.96, 5.39, 21.91], [1.98, 2.14, 22.09], [1.98, 7.83, 22.23], [1.98, 10.15, 22.57], [1.98, 4.43, 22.78], [3.96, 11.4, 23.96], [3.96, 5.85, 24.29], [3.96, 2.18, 24.77], [3.96, 8.09, 25.05], [1.98, 4.78, 25.07], [1.98, 10.47, 24.87], [1.98, 1.13, 25.17], [1.98, 7.18, 26.0], [1.98, 5.84, 48.58], [3.96, 10.34, 49.27], [3.96, 9.16, 46.98], [1.98, 7.63, 46.85], [1.98, 6.24, 44.73], [3.96, 10.5, 44.8], [3.96, 9.16, 42.65], [1.98, 7.64, 42.65], [1.97, 6.26, 40.52], [3.96, 10.54, 40.52], [3.96, 9.16, 38.39], [1.98, 7.64, 38.39], [1.97, 6.26, 36.27], [3.96, 10.54, 36.27], [3.96, 9.16, 34.14], [1.98, 7.64, 34.14], [1.97, 6.16, 32.08], [3.96, 10.63, 32.08], [3.96, 9.23, 30.01], [1.98, 7.71, 30.1], [1.98, 6.36, 28.04], [3.96, 10.11, 27.66], [1.98, 0.04, 48.58], [3.96, 4.54, 49.27], [3.96, 3.36, 46.98], [1.98, 1.83, 46.85], [1.98, 0.44, 44.73], [3.96, 4.71, 44.8], [3.96, 3.36, 42.65], [1.98, 1.84, 42.65], [1.97, 0.47, 40.52], [3.96, 4.74, 40.52], [3.96, 3.36, 38.39], [1.98, 1.84, 38.39], [1.97, 0.47, 36.27], [3.96, 4.74, 36.27], [3.96, 3.36, 34.14], [1.98, 1.84, 34.14], [1.97, 0.55, 31.96], [3.96, 4.63, 31.94], [3.96, 3.36, 29.69], [1.97, 1.79, 29.71], [1.98, -0.02, 27.92], [3.96, 4.82, 27.63]], "largest_force_eV_per_A": 0.038}, "run_times": ["structure search with the learned potential PET-MAD and D3 (100 atoms): 132 s on 16 vCPUs (AMD EPYC).", "r²SCAN+rVV10 potentials and edges of a bulk crystal in our DFT code, 2 runs (2 to 8 atoms): 4 to 13 s each on 16 vCPUs (AMD EPYC, Intel Xeon).", "HSE06 band edges of a bulk crystal in our DFT code, 2 runs (2 to 8 atoms): 9 to 19 s each on 16 vCPUs (AMD EPYC, Intel Xeon).", "r²SCAN+rVV10 relaxation of a slab in our DFT code, 3 runs (44 to 100 atoms): 47 to 209 s each on 16 vCPUs (Intel Xeon).", "r²SCAN+rVV10 single point of a slab in our DFT code, 3 runs (44 to 100 atoms): 28 to 181 s each on 16 vCPUs (Intel Xeon)."]}